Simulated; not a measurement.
{"formula": "Y3Rh", "space_group": "Pnma", "property": "Bader charges", "method": {"name": "r²SCAN, with Bader's analysis of the density", "program": "our DFT code", "known_error": "In our tests on over 100 crystals, our DFT code's and VASP's mean charges of an element differed by 0.01 e in the median, and by about 0.3 e at most, in perchlorates, where our DFT code's match a calculation with all the electrons."}, "notes": ["Sites are numbered by element in the order of the structure's list, and are given only where an element's atoms differ by 0.05 e or more.", "A Bader charge is not an oxidation state: in a salt it's usually smaller, and in an alloy it also counts how the atoms share the space.", "Our own script averages the atoms' charges, and gives any maximum of the density on a bond between two like atoms of a non-metal or metalloid to those atoms.", "Electrons between the atoms, as in an electride, count as an atom's unless the density has a maximum there."], "caution": "The crystal's structure or ground state is in some doubt; see the notes after the results.", "values": {"mean_charges_e": {"Y": 0.97, "Rh": -2.9}, "charges_of_unlike_sites_e": {"Y1": 1.08, "Y2": 0.91}, "mean_basin_volumes_Å3": {"Y": 23.6, "Rh": 38.1}}, "structure": {"cell": {"a": 7.149, "b": 9.6, "c": 6.356}, "sites": [["Y", "4c", 0.0391, 0.25, 0.1406], ["Y", "8d", 0.1725, 0.0652, 0.675], ["Rh", "4c", 0.3808, 0.25, 0.944]], "relaxed_in": "r²SCAN", "starting_structure": "a guess, made by putting other elements into another crystal's structure, and relaxing or resizing it with learned potentials"}, "ground_state": {"method": "r²SCAN", "program": "our DFT code", "energy_above_hull_meV_per_atom": 0, "magnetic_order": "ferromagnetic"}, "notes_on_the_results": {"notes": ["The remaining notes are on the crystal's structure and ground state.", "The crystal's relaxation began in space group P2_12_12_1 with 16 atoms in the primitive cell, and ended within 0.03 Å of the higher symmetry of space group Pnma.", "DFT often gives a metal weak moments that the real one lacks, so this one's may not be real."]}, "run_times": {"this_property": ["Our DFT code, r²SCAN single point with Bader charges (16 atoms, 240 k-points, spin-polarised): 1.9 min on 16 vCPUs (Intel Xeon)."]}}